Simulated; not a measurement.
{"material": "amorphous As₄₉Ga₉Se₃₁.₉Te₁₀.₁", "family": "chalcogenide glasses", "design": {"Ge": 0, "As": 49, "Sb": 0, "Si": 0, "Ga": 9, "chalcogens": {"Se": 76, "Te": 24}}, "nominal_atomic_percent": {"As": 49, "Ga": 9, "Se": 31.92, "Te": 10.08}, "method": "One small cell of this glass, which a learned potential quenched from the melt. r²SCAN-D3 in the DFT code relaxed the atoms without spin, in a cell whose volume the potential had set, and HSE06 was run on the result. A gap lies between a cell's highest filled and lowest empty levels at Γ. The gap without tail states leaves about four orbitals per hundred atoms out of each band. The formation energy is from the elements' crystals, with no correction. The quench is many orders of magnitude faster than any real melt's, and the glass has no hydrogen or pores, so a deposited film may be denser or lighter. This composition may crystallise or unmix when it is really melted. In tests r²SCAN-D3 lowered the potential's resting cells by 20 to 75 meV/atom, so the potential's structures are approximate.", "check_against_measurements": "None of these values has been checked against measurements.", "atoms_in_the_cell": {"As": 39, "Ga": 7, "Se": 25, "Te": 8}, "shows_crystalline_order": false, "formation_energy_ev_per_atom": -0.071, "r2scan_gap_ev": 0.549, "r2scan_gap_without_tail_states_ev": 1.436, "hse06_gap_ev": 0.929, "hse06_gap_without_tail_states_ev": 1.873, "relaxation": {"converged": true, "steps": 19, "energy_change_ev": -2.026, "largest_force_left_ev_per_angstrom": 0.039}, "structure_from_the_learned_potential": {"cubic_cell_side_angstrom": 13.169, "positions_angstrom": {"As": [[0.866, 12.439, 1.778], [9.047, 1.927, 2.491], [9.66, 11.375, 4.469], [12.14, 1.919, 9.438], [12.458, 3.199, 11.636], [4.362, 3.887, 8.18], [2.132, 7.616, 9.595], [6.769, 2.574, 10.513], [0.7, 10.068, 11.897], [7.118, 3.502, 2.704], [8.022, 1.17, 0.346], [9.891, 12.361, 8.07], [9.872, 10.258, 6.681], [7.334, 4.127, 5.093], [11.575, 12.761, 1.485], [3.806, 11.014, 13.095], [5.804, 6.2, 5.168], [1.678, 12.214, 12.61], [4.732, 1.718, 9.316], [2.632, 1.919, 10.652], [1.111, 5.372, 3.771], [0.404, 10.191, 2.784], [9.171, 12.779, 11.718], [7.783, 7.69, 5.286], [8.703, 5.33, 2.114], [7.392, 1.334, 7.369], [1.098, 0.577, 9.27], [9.268, 7.222, 10.415], [2.766, 8.844, 12.57], [6.286, 2.983, 12.9], [10.511, 3.693, 1.491], [11.475, 10.016, 1.476], [7.239, 10.893, 3.962], [10.257, 9.204, 3.476], [2.413, 4.21, 9.742], [4.58, 1.258, 0.296], [1.077, 2.619, 1.671], [7.887, 8.673, 2.976], [10.609, 9.078, 11.47]], "Ga": [[2.882, 11.354, 5.122], [3.585, 8.769, 3.357], [6.623, 9.387, 11.335], [5.218, 6.263, 10.751], [0.238, 8.268, 5.889], [2.136, 0.801, 7.0], [12.295, 5.575, 8.755]], "Se": [[9.583, 0.932, 6.411], [12.761, 5.512, 11.107], [11.327, 7.861, 0.244], [5.823, 7.581, 12.654], [6.288, 13.006, 1.312], [7.533, 12.431, 8.625], [12.342, 3.43, 7.637], [4.213, 12.447, 6.909], [11.504, 12.955, 12.277], [9.401, 5.238, 4.452], [10.373, 6.925, 8.303], [4.388, 7.566, 8.878], [1.064, 6.618, 7.571], [4.992, 6.812, 3.005], [10.078, 3.437, 12.297], [1.015, 5.041, 1.379], [1.775, 8.44, 1.69], [7.025, 4.852, 9.807], [12.448, 6.843, 4.223], [7.702, 8.637, 9.322], [1.049, 12.854, 5.171], [2.615, 8.955, 5.616], [3.504, 4.905, 11.75], [4.201, 11.086, 3.136], [12.263, 10.222, 6.665]], "Te": [[8.624, 10.418, 12.855], [13.103, 2.997, 4.011], [1.439, 10.16, 9.402], [2.839, 3.183, 6.214], [5.858, 0.634, 5.365], [3.575, 2.299, 2.497], [6.487, 9.769, 6.202], [4.93, 11.308, 10.766]]}}, "structure_relaxed_by_dft": {"cubic_cell_side_angstrom": 13.169, "positions_angstrom": {"As": [[0.891, 12.376, 1.632], [8.986, 1.678, 2.459], [9.681, 11.32, 4.368], [12.096, 1.795, 9.554], [12.582, 2.953, 11.746], [4.875, 3.848, 7.942], [2.071, 7.592, 9.53], [6.679, 2.808, 10.726], [0.635, 10.132, 11.738], [7.443, 3.66, 2.329], [8.013, 1.428, 0.224], [9.967, 12.291, 7.88], [9.791, 10.138, 6.524], [7.131, 3.987, 4.772], [11.57, 12.454, 1.425], [3.774, 11.185, 13.05], [5.794, 6.173, 5.077], [1.617, 12.3, 12.43], [5.063, 1.706, 9.149], [2.846, 1.966, 10.35], [1.132, 5.341, 3.922], [0.615, 10.148, 2.734], [9.008, 12.804, 11.937], [7.804, 7.585, 5.298], [9.524, 5.107, 2.433], [7.34, 1.213, 7.33], [1.159, 0.565, 9.257], [9.193, 7.429, 10.576], [2.71, 8.963, 12.55], [5.421, 3.613, 12.691], [10.863, 3.125, 1.603], [11.512, 9.855, 1.744], [7.318, 10.754, 3.662], [10.295, 9.028, 3.707], [2.793, 4.187, 9.211], [4.204, 1.543, 0.28], [1.051, 2.644, 1.937], [8.024, 8.411, 2.949], [10.343, 9.358, 11.62]], "Ga": [[2.663, 11.289, 5.14], [3.586, 8.669, 3.422], [6.539, 9.641, 11.228], [5.268, 6.431, 10.738], [0.122, 8.182, 5.97], [2.038, 0.766, 6.959], [12.261, 5.556, 9.073]], "Se": [[9.508, 0.815, 6.229], [0.092, 5.141, 11.194], [11.415, 8.05, 0.179], [5.969, 7.791, 12.58], [6.116, 0.296, 1.177], [7.718, 12.501, 8.752], [11.609, 3.518, 8.014], [4.019, 12.323, 6.999], [11.391, 12.873, 12.287], [9.479, 4.649, 4.813], [10.94, 7.544, 8.929], [4.342, 7.573, 8.814], [0.919, 6.502, 7.618], [4.925, 6.764, 2.915], [10.273, 3.418, 12.414], [0.857, 5.046, 1.536], [1.764, 8.333, 1.575], [7.027, 4.999, 9.831], [12.474, 6.871, 4.133], [7.868, 9.023, 9.333], [0.917, 12.888, 5.123], [2.515, 8.882, 5.663], [3.608, 4.906, 11.703], [3.886, 11.034, 3.101], [12.227, 10.254, 6.367]], "Te": [[8.397, 10.514, 13.118], [13.122, 2.996, 4.316], [1.422, 10.126, 9.231], [2.772, 3.221, 6.432], [5.786, 0.188, 5.418], [3.602, 2.51, 2.651], [6.47, 9.789, 5.933], [4.837, 11.488, 10.676]]}}, "run_times": ["a learned potential's quench at 0.5 K/ps in LAMMPS, 4 melts to a run, 4 runs (400 atoms): 6,411 to 8,800 s each on 4 vCPUs (AMD EPYC).", "a learned potential's quench of 6 small cells in LAMMPS (79 atoms): 383 s on 4 vCPUs (AMD EPYC).", "r²SCAN-D3 relaxation, 6 runs (79 to 82 atoms): 148 to 350 s each on 16 vCPUs (AMD EPYC, Intel Xeon).", "r²SCAN-D3 single point, 6 runs (79 to 82 atoms): 12 to 20 s each on 16 vCPUs (AMD EPYC, Intel Xeon).", "HSE06 single point, 6 runs (79 to 82 atoms): 52 to 94 s each on 16 vCPUs (AMD EPYC, Intel Xeon)."]}